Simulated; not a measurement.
{"material": "Pnma SrH₂(001) on I-42m Cu₂CdSiTe₄(001)", "family": "junctions of semiconductors and insulators", "design": {"substrate": "Cu2CdSiTe4", "film": "SrH2", "fit": 1}, "method": "One abrupt interface between two stoichiometric slabs in vacuum, at 0 K, with the film strained to the substrate. Indices are on the axes of each space group's standard setting. Each crystal was relaxed beforehand in r²SCAN+rVV10 in VASP. The learned potential PET-MAD ranked its faces and endings, and with D3 chose the arrangement, and but for magnetic metals and some other magnets set the film's thinning and inner displacements and each slab's far face, which DFT holds as they are. r²SCAN+rVV10 in our DFT code (PAW, 480 eV, dipole correction) relaxed up to 6 Å on each side of the interface, and the same atoms of each slab alone, for up to three pairs of endings. The values are those of the pair with the highest work of separation less the cost of its two cuts, which is the potential's less what the bare slabs gain in DFT. Band edges are those of the unstrained bulk crystals in HSE06, plus any spin–orbit shift from r²SCAN in VASP, lined up by the atoms' potentials in each slab's middle, and followed to the interface along any field there.", "check_against_measurements": {"summary": "The valence offsets were compared with published measurements on 103 pairs, whatever face was measured, and the conduction offsets on 40, many of them derived from measured gaps. They were 0.91 and 0.93 eV off (root mean square). Half of the valence offsets were within 0.38 eV, but 19 missed by over 1 eV, and the worst by 3.9 eV. Sorted afterwards, those with a face that is said to be made neutral by a partly filled plane, or with a warning of a field, did no better than predicting no change, and those with a gap of over 6 eV were about 1.2 eV off. The work and the dipole are unchecked. About a fifth of the library was added after this comparison: most of its magnets, ordered alloys and semimetals, every crystal of over 24 atoms, and those with Pr, Nd or a noble gas.", "properties": {"valence offset": {"bar": "missed, with a mean error in a change of 0.92 eV, against a bar of 0.35 and 1.76 for predicting no change", "least_change_taken_as_resolved": "0.95 eV"}, "conduction offset": {"bar": "missed, with a mean error in a change of 0.70 eV, against a bar of 0.35 and 1.42 for predicting no change", "least_change_taken_as_resolved": "0.95 eV"}}}, "warnings": ["Nothing tests how far the two crystals would react in time, or whether this interface could be grown. Other faces, endings or oxygen contents can give very different values."], "caution": "Some of these results are doubtful; see the notes after them.", "substrate": {"formula": "Cu2CdSiTe4", "space_group": "I-42m", "lattice_lengths_A": [6.119, 6.119, 11.788], "face": "(001)", "cells_in_the_ending": 1, "outer_planes_before_relaxing": "Cu, Te₂ at 1.4 Å, CdSi at 2.9 Å (the cut goes through a plane of Cu₂, and leaves it partly filled, with Cu)", "on_the_relaxed_bare_face": "each element's outermost atom lies at a depth of 0.0 Å for Cu, 0.0 Å for Te, 1.6 Å for Cd and 1.7 Å for Si", "hse06_gap_eV": 1.14, "r2scan_rvv10_gap_without_spin_orbit_coupling_eV": 0.75, "spin_orbit_coupling_included": true, "bare_ionisation_energy_eV": 4.86, "bare_electron_affinity_eV": 3.72}, "film": {"formula": "SrH2", "space_group": "Pnma", "lattice_lengths_A": [6.319, 3.831, 7.287], "face": "(001)", "cells_in_the_ending": 1, "outer_planes_before_relaxing": "H, Sr at 0.5 Å, H at 0.8 Å, H at 1.8 Å", "on_the_relaxed_bare_face": "each element's outermost atom lies at a depth of 0.0 Å for H and 0.4 Å for Sr", "note": "The lattice lengths are the unstrained crystal's, and the bare levels the strained film's.", "hse06_gap_eV": 4.21, "r2scan_rvv10_gap_without_spin_orbit_coupling_eV": 3.66, "spin_orbit_coupling_included": true, "bare_ionisation_energy_eV": 4.85, "bare_electron_affinity_eV": 0.64}, "fit": "5 cells of SrH₂(001) on 3 of Cu₂CdSiTe₄(001), with [100] along [100], in 112.3 Å² and 246 atoms; the film is strained by −3.2% and −4.2% in the plane and +2.5% along its normal", "values": {"valence_offset_eV": -1.68, "conduction_offset_eV": 1.39, "work_of_separation_J_per_m2": 1.01, "shortest_distance_across_A": 1.63, "interface_dipole_eV": -1.68, "alignment": "straddling (type I), with the lower conduction edge in Cu₂CdSiTe₄ and the higher valence edge in Cu₂CdSiTe₄"}, "standard_errors": {}, "definitions": {"valence_offset_eV": "The film's valence edge less the substrate's.", "conduction_offset_eV": "The film's conduction edge less the substrate's.", "work_of_separation_J_per_m2": "The energy to part the interface into two relaxed slabs, with the film still strained.", "shortest_distance_across_A": "The shortest distance between an atom of the substrate and one of the film.", "interface_dipole_eV": "How far joining raises the film's levels against the substrate's, from where a common vacuum level puts them."}, "search": ["the learned potential PET-MAD, with D3's dispersion, relaxed 32 placings, and has a work of separation of 1.05 J/m² for this one", "Cu₂CdSiTe₄ ends, before relaxing and in one cell of its face, in Cu, Te₂ at 1.4 Å, CdSi at 2.9 Å (the cut goes through a plane of Cu₂, and leaves it partly filled, with Cu)", "SrH₂ ends, before relaxing and in one cell of its face, in H, Sr at 0.5 Å, H at 0.8 Å, H at 1.8 Å"], "other_endings": [], "bonding": "shortest distance across 1.63 Å (H–Cu, the film's atom first); contacts within 1.17 times their covalent radii and 0.7 Å of both atoms' shortest: H–Cu 5.3 per nm² at 1.63–1.65 Å, Sr–Te 7.1 per nm² at 3.18–3.64 Å", "structure": {"cell_A": [[6.119, 0.0, 0.0], [0.0, 18.358, 0.0], [0.0, 0.0, 53.76]], "symbols": "Cu Te Te Cd Si Te Te Cu Cu Te Te Cd Si Te Te Cu Cu Te Te Cd Si Te Te Cu Cu Te Te Cd Si Te Te Cu Cu Te Te Cd Si Te Te Cu Cu Te Te Cd Si Te Te Cu Cu Te Te Cd Si Te Te Cu Cu Te Te Cd Si Te Te Cu Cu Te Te Cd Si Te Te Cu Cu Te Te Cd Si Te Te Cu Cu Te Te Cd Si Te Te Cu Cu Te Te Cd Si Te Te Cu H Sr H H Sr H H Sr H H Sr H H Sr H H Sr H H Sr H H Sr H H Sr H H Sr H H Sr H H Sr H H Sr H H Sr H H Sr H H Sr H H Sr H H Sr H H Sr H H Sr H H Sr H H Sr H H Sr H H Sr H H Sr H H Sr H H Sr H H Sr H H Sr H H Sr H H Sr H H Sr H H Sr H H Sr H H Sr H H Sr H H Sr H H Sr H H Sr H H Sr H H Sr H H Sr H H Sr H H Sr H H Sr H H Sr H H Sr H H Sr H H Sr H H Sr H", "substrate_atoms": 96, "positions_from_the_learned_potential_A": [[3.05, 6.15, 6.71], [1.2, 4.6, 6.71], [4.94, 1.54, 6.72], [3.05, 3.06, 8.25], [6.12, 6.12, 8.35], [4.69, 4.71, 9.92], [1.42, 1.41, 9.92], [6.12, 3.06, 11.27], [3.06, 6.12, 11.27], [4.46, 1.65, 12.63], [1.65, 4.46, 12.63], [6.12, 6.12, 14.22], [3.06, 3.06, 14.22], [1.65, 1.65, 15.81], [4.46, 4.46, 15.81], [3.06, 6.12, 17.17], [6.12, 3.06, 17.17], [1.4, 4.71, 18.52], [4.71, 1.4, 18.52], [3.06, 3.06, 20.11], [6.12, 6.12, 20.11], [4.71, 4.71, 21.7], [1.4, 1.4, 21.7], [6.12, 3.06, 23.06], [3.06, 6.12, 23.06], [4.47, 1.64, 24.45], [1.64, 4.5, 24.49], [5.99, 18.22, 26.06], [3.03, 3.02, 26.04], [1.63, 1.53, 27.54], [4.45, 4.38, 27.71], [0.16, 3.1, 29.1], [3.05, 12.27, 6.71], [1.2, 10.72, 6.71], [4.94, 7.66, 6.72], [3.05, 9.17, 8.25], [6.12, 12.24, 8.35], [4.69, 10.83, 9.92], [1.42, 7.52, 9.92], [6.12, 9.18, 11.27], [3.06, 12.24, 11.27], [4.46, 7.77, 12.63], [1.65, 10.58, 12.63], [6.12, 12.24, 14.22], [3.06, 9.18, 14.22], [1.65, 7.77, 15.81], [4.46, 10.58, 15.81], [3.06, 12.24, 17.17], [6.12, 9.18, 17.17], [1.4, 10.83, 18.52], [4.71, 7.52, 18.52], [3.06, 9.18, 20.11], [6.12, 12.24, 20.11], [4.71, 10.83, 21.7], [1.4, 7.52, 21.7], [6.12, 9.18, 23.06], [3.06, 12.24, 23.06], [4.48, 7.76, 24.5], [1.72, 10.52, 24.34], [0.01, 6.14, 26.16], [3.05, 9.22, 26.05], [1.53, 8.05, 27.71], [4.37, 10.8, 27.56], [0.18, 9.98, 29.11], [3.05, 0.03, 6.71], [1.2, 16.84, 6.71], [4.94, 13.78, 6.72], [3.05, 15.29, 8.25], [6.12, 0.0, 8.35], [4.69, 16.95, 9.92], [1.42, 13.64, 9.92], [6.12, 15.3, 11.27], [3.06, 18.36, 11.27], [4.46, 13.89, 12.63], [1.65, 16.7, 12.63], [6.12, 18.36, 14.22], [3.06, 15.3, 14.22], [1.65, 13.89, 15.81], [4.46, 16.7, 15.81], [3.06, 18.36, 17.17], [6.12, 15.3, 17.17], [1.4, 16.95, 18.52], [4.71, 13.64, 18.52], [3.06, 15.3, 20.11], [6.12, 18.36, 20.11], [4.71, 16.95, 21.7], [1.4, 13.64, 21.7], [6.12, 15.3, 23.06], [3.06, 18.36, 23.06], [4.42, 13.93, 24.29], [1.65, 16.73, 24.42], [5.99, 12.1, 25.69], [3.04, 15.23, 25.94], [1.58, 13.67, 27.22], [4.57, 16.32, 27.66], [0.07, 14.68, 29.04], [1.29, 2.37, 47.05], [6.04, 4.21, 46.7], [3.67, 4.21, 46.56], [5.35, 2.37, 45.37], [2.97, 2.37, 45.15], [1.22, 4.21, 44.59], [4.29, 4.21, 43.55], [6.05, 2.38, 43.11], [2.33, 2.38, 42.77], [0.51, 4.22, 41.73], [2.9, 4.21, 41.38], [4.66, 2.38, 40.93], [1.61, 2.38, 39.85], [5.96, 4.21, 39.41], [3.57, 4.22, 39.05], [5.39, 2.38, 37.99], [3.0, 2.38, 37.64], [1.23, 4.22, 37.19], [4.29, 4.22, 36.11], [6.06, 2.38, 35.67], [2.32, 2.38, 35.32], [0.51, 4.22, 34.31], [2.89, 4.22, 33.94], [4.68, 2.41, 33.46], [1.63, 2.44, 32.51], [5.94, 4.25, 31.99], [3.56, 4.24, 31.62], [5.47, 2.38, 30.33], [2.97, 2.38, 30.32], [1.22, 4.1, 29.85], [1.29, 6.04, 47.05], [6.04, 7.88, 46.7], [3.67, 7.88, 46.56], [5.35, 6.04, 45.37], [2.97, 6.05, 45.15], [1.22, 7.88, 44.59], [4.29, 7.88, 43.55], [6.05, 6.05, 43.11], [2.33, 6.05, 42.77], [0.51, 7.89, 41.73], [2.9, 7.88, 41.38], [4.66, 6.05, 40.93], [1.61, 6.05, 39.85], [5.96, 7.88, 39.41], [3.57, 7.89, 39.05], [5.39, 6.05, 37.99], [3.0, 6.06, 37.64], [1.23, 7.89, 37.19], [4.29, 7.89, 36.11], [6.06, 6.05, 35.67], [2.32, 6.05, 35.32], [0.53, 7.89, 34.33], [2.9, 7.87, 33.92], [4.68, 6.03, 33.56], [1.6, 5.97, 32.51], [5.98, 7.82, 32.04], [3.7, 7.81, 31.67], [5.3, 6.06, 30.57], [2.88, 6.04, 30.22], [1.56, 7.84, 30.59], [1.29, 9.71, 47.05], [6.04, 11.55, 46.7], [3.67, 11.55, 46.56], [5.35, 9.72, 45.37], [2.97, 9.72, 45.15], [1.22, 11.55, 44.59], [4.29, 11.56, 43.55], [6.05, 9.72, 43.11], [2.33, 9.72, 42.77], [0.51, 11.56, 41.73], [2.9, 11.56, 41.38], [4.66, 9.72, 40.93], [1.61, 9.72, 39.85], [5.96, 11.56, 39.41], [3.57, 11.56, 39.05], [5.39, 9.72, 37.99], [3.0, 9.73, 37.64], [1.23, 11.56, 37.19], [4.29, 11.56, 36.11], [6.06, 9.72, 35.67], [2.32, 9.72, 35.32], [0.51, 11.58, 34.24], [2.91, 11.56, 33.89], [4.68, 9.77, 33.39], [1.66, 9.81, 32.49], [5.99, 11.55, 31.87], [3.62, 11.61, 31.46], [5.47, 9.57, 30.45], [3.0, 9.58, 30.33], [1.18, 11.16, 29.65], [1.29, 13.39, 47.05], [6.04, 15.22, 46.7], [3.67, 15.23, 46.56], [5.35, 13.39, 45.37], [2.97, 13.39, 45.15], [1.22, 15.23, 44.59], [4.29, 15.23, 43.55], [6.05, 13.39, 43.11], [2.33, 13.39, 42.77], [0.51, 15.23, 41.73], [2.9, 15.23, 41.38], [4.66, 13.39, 40.93], [1.61, 13.39, 39.85], [5.96, 15.23, 39.41], [3.57, 15.23, 39.05], [5.39, 13.39, 37.99], [3.0, 13.4, 37.64], [1.23, 15.24, 37.19], [4.29, 15.23, 36.11], [6.06, 13.4, 35.67], [2.32, 13.39, 35.32], [0.52, 15.21, 34.3], [2.88, 15.23, 33.91], [4.67, 13.39, 33.41], [1.57, 13.35, 32.29], [5.9, 15.28, 32.01], [3.52, 15.17, 31.56], [5.45, 13.62, 30.05], [2.92, 13.4, 30.06], [1.23, 15.32, 30.02], [1.29, 17.06, 47.05], [6.04, 0.54, 46.7], [3.67, 0.54, 46.56], [5.35, 17.06, 45.37], [2.97, 17.06, 45.15], [1.22, 0.54, 44.59], [4.29, 0.54, 43.55], [6.05, 17.06, 43.11], [2.33, 17.06, 42.77], [0.51, 0.54, 41.73], [2.9, 0.54, 41.38], [4.66, 17.06, 40.93], [1.61, 17.06, 39.85], [5.96, 0.54, 39.41], [3.57, 0.55, 39.05], [5.39, 17.06, 37.99], [3.0, 17.07, 37.64], [1.23, 0.55, 37.19], [4.29, 0.55, 36.11], [6.06, 17.07, 35.67], [2.32, 17.07, 35.32], [0.52, 0.55, 34.32], [2.9, 0.55, 33.93], [4.64, 17.03, 33.55], [1.59, 17.03, 32.53], [5.99, 0.57, 32.0], [3.67, 0.59, 31.67], [5.25, 17.13, 30.7], [2.88, 17.14, 30.31], [1.51, 0.59, 30.41]], "relaxed_positions_A": [[3.05, 6.15, 6.71], [1.2, 4.6, 6.71], [4.94, 1.54, 6.72], [3.05, 3.06, 8.25], [6.12, 6.12, 8.35], [4.69, 4.71, 9.92], [1.42, 1.41, 9.92], [6.12, 3.06, 11.27], [3.06, 6.12, 11.27], [4.46, 1.65, 12.63], [1.65, 4.46, 12.63], [6.12, 6.12, 14.22], [3.06, 3.06, 14.22], [1.65, 1.65, 15.81], [4.46, 4.46, 15.81], [3.06, 6.12, 17.17], [6.12, 3.06, 17.17], [1.4, 4.71, 18.52], [4.71, 1.4, 18.52], [3.06, 3.06, 20.11], [6.12, 6.12, 20.11], [4.71, 4.71, 21.7], [1.4, 1.4, 21.7], [6.12, 3.06, 23.06], [3.06, 6.12, 23.06], [4.47, 1.64, 24.45], [1.64, 4.5, 24.48], [5.99, 18.22, 26.06], [3.03, 3.02, 26.05], [1.63, 1.54, 27.55], [4.46, 4.38, 27.7], [0.15, 3.09, 29.1], [3.05, 12.27, 6.71], [1.2, 10.72, 6.71], [4.94, 7.66, 6.72], [3.05, 9.17, 8.25], [6.12, 12.24, 8.35], [4.69, 10.83, 9.92], [1.42, 7.52, 9.92], [6.12, 9.18, 11.27], [3.06, 12.24, 11.27], [4.46, 7.77, 12.63], [1.65, 10.58, 12.63], [6.12, 12.24, 14.22], [3.06, 9.18, 14.22], [1.65, 7.77, 15.81], [4.46, 10.58, 15.81], [3.06, 12.24, 17.17], [6.12, 9.18, 17.17], [1.4, 10.83, 18.52], [4.71, 7.52, 18.52], [3.06, 9.18, 20.11], [6.12, 12.24, 20.11], [4.71, 10.83, 21.7], [1.4, 7.52, 21.7], [6.12, 9.18, 23.06], [3.06, 12.24, 23.06], [4.48, 7.76, 24.5], [1.72, 10.52, 24.33], [0.01, 6.14, 26.16], [3.06, 9.21, 26.06], [1.53, 8.06, 27.72], [4.38, 10.81, 27.54], [0.16, 9.98, 29.11], [3.05, 0.03, 6.71], [1.2, 16.84, 6.71], [4.94, 13.78, 6.72], [3.05, 15.29, 8.25], [6.12, 0.0, 8.35], [4.69, 16.95, 9.92], [1.42, 13.64, 9.92], [6.12, 15.3, 11.27], [3.06, 18.36, 11.27], [4.46, 13.89, 12.63], [1.65, 16.7, 12.63], [6.12, 18.36, 14.22], [3.06, 15.3, 14.22], [1.65, 13.89, 15.81], [4.46, 16.7, 15.81], [3.06, 18.36, 17.17], [6.12, 15.3, 17.17], [1.4, 16.95, 18.52], [4.71, 13.64, 18.52], [3.06, 15.3, 20.11], [6.12, 18.36, 20.11], [4.71, 16.95, 21.7], [1.4, 13.64, 21.7], [6.12, 15.3, 23.06], [3.06, 18.36, 23.06], [4.42, 13.94, 24.29], [1.65, 16.73, 24.42], [5.99, 12.1, 25.66], [3.03, 15.24, 25.97], [1.6, 13.65, 27.21], [4.58, 16.33, 27.67], [0.08, 14.66, 29.03], [1.29, 2.37, 47.08], [6.04, 4.21, 46.73], [3.67, 4.21, 46.59], [5.35, 2.37, 45.4], [2.97, 2.37, 45.18], [1.22, 4.21, 44.62], [4.29, 4.21, 43.58], [6.05, 2.38, 43.14], [2.33, 2.38, 42.8], [0.51, 4.22, 41.76], [2.9, 4.21, 41.41], [4.66, 2.37, 40.96], [1.61, 2.38, 39.88], [5.96, 4.21, 39.44], [3.57, 4.22, 39.08], [5.39, 2.38, 38.02], [3.0, 2.38, 37.67], [1.23, 4.22, 37.22], [4.3, 4.22, 36.14], [6.06, 2.38, 35.7], [2.32, 2.38, 35.35], [0.5, 4.22, 34.32], [2.89, 4.22, 33.97], [4.68, 2.41, 33.45], [1.62, 2.44, 32.51], [5.94, 4.25, 32.0], [3.56, 4.23, 31.64], [5.47, 2.36, 30.32], [2.98, 2.38, 30.35], [1.22, 4.11, 29.84], [1.29, 6.04, 47.08], [6.04, 7.88, 46.73], [3.67, 7.88, 46.59], [5.35, 6.04, 45.4], [2.97, 6.05, 45.18], [1.22, 7.88, 44.62], [4.29, 7.88, 43.58], [6.05, 6.05, 43.14], [2.33, 6.05, 42.8], [0.51, 7.89, 41.76], [2.9, 7.88, 41.41], [4.66, 6.05, 40.96], [1.61, 6.05, 39.88], [5.96, 7.88, 39.44], [3.57, 7.89, 39.08], [5.39, 6.05, 38.02], [3.0, 6.05, 37.67], [1.23, 7.89, 37.22], [4.3, 7.89, 36.14], [6.06, 6.05, 35.7], [2.32, 6.05, 35.35], [0.53, 7.9, 34.33], [2.91, 7.87, 33.94], [4.68, 6.04, 33.55], [1.61, 5.97, 32.52], [5.98, 7.82, 32.06], [3.69, 7.81, 31.68], [5.31, 6.07, 30.54], [2.88, 6.04, 30.24], [1.55, 7.84, 30.59], [1.29, 9.71, 47.08], [6.04, 11.55, 46.73], [3.67, 11.55, 46.59], [5.35, 9.72, 45.4], [2.97, 9.72, 45.18], [1.22, 11.55, 44.62], [4.29, 11.56, 43.58], [6.05, 9.72, 43.14], [2.33, 9.72, 42.8], [0.51, 11.56, 41.76], [2.9, 11.56, 41.41], [4.66, 9.72, 40.96], [1.61, 9.72, 39.88], [5.96, 11.56, 39.44], [3.57, 11.56, 39.08], [5.39, 9.72, 38.02], [3.0, 9.73, 37.67], [1.23, 11.56, 37.22], [4.3, 11.56, 36.14], [6.06, 9.72, 35.7], [2.32, 9.72, 35.35], [0.5, 11.58, 34.24], [2.91, 11.56, 33.92], [4.67, 9.77, 33.4], [1.64, 9.81, 32.5], [5.99, 11.55, 31.89], [3.62, 11.6, 31.47], [5.46, 9.55, 30.45], [2.99, 9.59, 30.35], [1.18, 11.17, 29.65], [1.29, 13.38, 47.08], [6.04, 15.22, 46.73], [3.67, 15.23, 46.59], [5.35, 13.39, 45.4], [2.97, 13.39, 45.18], [1.22, 15.23, 44.62], [4.29, 15.23, 43.58], [6.05, 13.39, 43.14], [2.33, 13.39, 42.8], [0.51, 15.23, 41.76], [2.9, 15.23, 41.41], [4.66, 13.39, 40.96], [1.61, 13.39, 39.88], [5.96, 15.23, 39.44], [3.57, 15.23, 39.08], [5.39, 13.39, 38.02], [3.0, 13.4, 37.67], [1.23, 15.24, 37.22], [4.3, 15.23, 36.14], [6.06, 13.4, 35.7], [2.32, 13.39, 35.35], [0.51, 15.21, 34.3], [2.88, 15.23, 33.94], [4.67, 13.39, 33.41], [1.57, 13.35, 32.3], [5.9, 15.29, 32.02], [3.52, 15.16, 31.57], [5.44, 13.62, 30.04], [2.9, 13.4, 30.09], [1.23, 15.32, 30.01], [1.29, 17.06, 47.08], [6.04, 0.54, 46.73], [3.67, 0.54, 46.59], [5.35, 17.06, 45.4], [2.97, 17.06, 45.18], [1.22, 0.54, 44.62], [4.29, 0.54, 43.58], [6.05, 17.06, 43.14], [2.33, 17.06, 42.8], [0.51, 0.54, 41.76], [2.9, 0.54, 41.41], [4.66, 17.06, 40.96], [1.61, 17.06, 39.88], [5.96, 0.54, 39.44], [3.57, 0.55, 39.08], [5.39, 17.06, 38.02], [3.0, 17.07, 37.67], [1.23, 0.55, 37.22], [4.3, 0.55, 36.14], [6.06, 17.07, 35.7], [2.32, 17.07, 35.35], [0.51, 0.54, 34.32], [2.91, 0.55, 33.96], [4.65, 17.04, 33.53], [1.59, 17.03, 32.55], [5.99, 0.57, 32.01], [3.66, 0.59, 31.68], [5.26, 17.13, 30.67], [2.87, 17.14, 30.33], [1.5, 0.59, 30.4]], "largest_force_eV_per_A": 0.047}, "notes_on_the_results": {"known_limit": "Our DFT code often warns that a k-mesh, which is shifted off Γ, lacks the crystal's symmetry. For 107 bulk crystals with that warning, the HSE06 gaps were within 0.1 eV of VASP's. Its effect on the slabs is untested. ", "warnings": ["Cu₂CdSiTe₄'s bare levels, and so the dipole, are those of its partly filled plane, and may be far from a real surface's. So may the line-up, where the crystals hardly bond.", "Alone, the slab of Cu₂CdSiTe₄ has rearranged, moving an atom of Cu by 1.3 Å. Its bare levels are that slab's, and the work is measured against it."]}, "run_times": ["structure search with the learned potential PET-MAD and D3 (246 atoms): 446 s on 16 vCPUs (AMD EPYC).", "r²SCAN+rVV10 potentials and edges of a bulk crystal in our DFT code, 2 runs (8 to 12 atoms): 6 to 8 s each on 16 vCPUs (AMD EPYC, Intel Xeon).", "HSE06 band edges of a bulk crystal in our DFT code, 2 runs (8 to 12 atoms): 5 to 15 s each on 16 vCPUs (AMD EPYC).", "r²SCAN+rVV10 relaxation of a slab in our DFT code, 3 runs (96 to 246 atoms): 240 to 2,653 s each on 16 vCPUs (Intel Xeon).", "r²SCAN+rVV10 single point of a slab in our DFT code, 3 runs (96 to 246 atoms): 64 to 652 s each on 16 vCPUs (Intel Xeon)."]}